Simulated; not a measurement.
{"title": "Ordered monolayers of R–COOH (R = pentafluorophenyl) on bare Pt(111)", "method": "Plane-wave PAW DFT in VASP 6.6.1, at 0 K with no vibrations. rev-vdW-DF2 relaxed the structures, and r²SCAN+rVV10, optB88-vdW and BEEF-vdW are single points on those. The three vdW-DFs use VASP's recommended PAW datasets at 500 eV, and r²SCAN+rVV10 harder ones at 600 eV. The single points have real-space projectors, a dipole correction and on a metal a finer mesh of k-points than the relaxations. Smearing is Gaussian, of 0.15 eV on a metal and otherwise 0.03, and energies are extrapolated to none. At each density, rigid molecules with extended chains were packed from random starts, the learned potential PET-MAD-S with D3 relaxed and varied the best of those, and DFT relaxed the lowest few. The free molecule is the lowest of up to four conformers, with its chain extended. Further searches started with a ring lying flat on the face, and at each density also with an upright molecule beside it. That one had to stay bound to the face.", "known_errors": "This kind of calculation missed our marks against measured monolayers, each of which was compared at its measured density, or else at the one with the lowest energy per molecule. For 33 layers the change of work function was off by 0.5 to 0.6 eV (69 to 87%, by the functional), mostly too negative, which is about as poor as guessing one value. Only 8 of those were measured from a clean face, and there rev-vdW-DF2 was off by 0.4 eV (56%). The tilts of 22 were off by 23° (109%), mostly too large. The thicknesses of 13 were off by 18%, and the densities of 18 by 19%, both mostly too small. The energies are unchecked. A second, harder search of 55 random layers found a packing over 0.1 eV lower for 3 of them, by up to 0.3 eV (16%). It moved their changes of work function, which depend strongly on the packing, by about 0.14 eV (12%) on average, and by up to 1.6 eV. Finer k-points moved 16 layers' energies by at most 0.02 eV (0.3% on average). The layer is a perfect crystal with at most three molecules in its cell, on a flat face. So small a cell can space the heads unevenly, which overstates a layer's crowding. A real layer has disordered chains, domains and pinholes, and may rebuild the face, as thiolates do on Cu, Ag and Au by binding adatoms. The search started from the stated form of the head, with acidic protons free to move, so another form may be lower. No barrier to forming the layer, or to its falling apart, was calculated. The energies leave out the entropy that a gas loses on binding, and any solvent, so they don't by themselves say which density forms. ", "face": {"name": "bare Pt(111)", "made": "The slab was cut from the bulk crystal, with 4 atomic layers. The lowest 2 are held at the bulk's places. It keeps the lattice constants of r²SCAN+rVV10, and was relaxed again in each layer's own cell."}, "molecule": {"formula": "C₇HF₅O₂", "smiles": "OC(=O)c1c(F)c(F)c(F)c(F)c1F", "R": "pentafluorophenyl"}, "equation": "R–COOH → RCOO* + ½ H₂", "notation": "* marks what is on the face, and a negative energy is downhill from the clean face and the gas. A tilt is from the face's normal, and the thickness runs from the clean face's highest atom to each molecule's highest, both other than H, and is averaged over the cell's molecules. The change of work function is that of the vacuum level over the face, against that under the slab.", "layers": [{"molecules_per_nm²": 4.28, "area_per_molecule_Å²": 23.4, "molecules_in_the_cell": 2, "k_points": "4×9", "energy_of_the_equation_per_molecule_eV": {"rev-vdW-DF2": -0.77, "r²SCAN+rVV10": -1.03, "optB88-vdW": -1.03, "BEEF-vdW": -0.4}, "energy_per_area_in_rev-vdW-DF2_eV_per_nm²": -3.3, "change_of_work_function_eV": {"rev-vdW-DF2": -0.37, "r²SCAN+rVV10": -0.39, "optB88-vdW": -0.3, "BEEF-vdW": -0.16}, "work_function_of_the_clean_slab_eV": {"rev-vdW-DF2": 5.99, "r²SCAN+rVV10": 5.84, "optB88-vdW": 5.99, "BEEF-vdW": 5.92}, "tilt_of_each_tail_degrees": [2, 2], "thickness_Å": 8.4, "each_molecule's_bonds_to_the_face_Å": ["O–Pt 2.10, O–Pt 2.11", "O–Pt 2.13, O–Pt 2.13"], "packings_relaxed_with_the_potential": 80, "DFT's_other_packings_above_it_eV_per_molecule": [0.05, 0.06]}, {"molecules_per_nm²": 3.75, "area_per_molecule_Å²": 26.7, "molecules_in_the_cell": 2, "k_points": "4×8", "energy_of_the_equation_per_molecule_eV": {"rev-vdW-DF2": -0.73, "r²SCAN+rVV10": -0.93, "optB88-vdW": -0.97, "BEEF-vdW": -0.48}, "energy_per_area_in_rev-vdW-DF2_eV_per_nm²": -2.7, "change_of_work_function_eV": {"rev-vdW-DF2": -0.37, "r²SCAN+rVV10": -0.4, "optB88-vdW": -0.3, "BEEF-vdW": -0.17}, "work_function_of_the_clean_slab_eV": {"rev-vdW-DF2": 5.99, "r²SCAN+rVV10": 5.83, "optB88-vdW": 5.99, "BEEF-vdW": 5.92}, "tilt_of_each_tail_degrees": [5, 5], "thickness_Å": 8.3, "each_molecule's_bonds_to_the_face_Å": ["O–Pt 2.12, O–Pt 2.12", "O–Pt 2.12, O–Pt 2.12"], "packings_relaxed_with_the_potential": 80, "DFT's_other_packings_above_it_eV_per_molecule": [0.0, 0.04]}, {"molecules_per_nm²": 3.0, "area_per_molecule_Å²": 33.4, "molecules_in_the_cell": 2, "k_points": "5×6", "energy_of_the_equation_per_molecule_eV": {"rev-vdW-DF2": -0.57, "r²SCAN+rVV10": -0.9, "optB88-vdW": -0.7, "BEEF-vdW": 0.18}, "energy_per_area_in_rev-vdW-DF2_eV_per_nm²": -1.7, "change_of_work_function_eV": {"rev-vdW-DF2": 0.23, "r²SCAN+rVV10": 0.25, "optB88-vdW": 0.29, "BEEF-vdW": 0.45}, "work_function_of_the_clean_slab_eV": {"rev-vdW-DF2": 5.99, "r²SCAN+rVV10": 5.85, "optB88-vdW": 6.0, "BEEF-vdW": 5.93}, "tilt_of_each_tail_degrees": [74, 6], "thickness_Å": 6.1, "each_molecule's_bonds_to_the_face_Å": ["O–Pt 2.04, C–Pt 2.09, C–Pt 2.12, C–Pt 2.14", "O–Pt 2.08, O–Pt 2.12"], "packings_relaxed_with_the_potential": 60, "DFT's_other_packings_above_it_eV_per_molecule": [0.01, 0.01, 0.07], "doubts": ["Some of these results are doubtful; see the notes after them."], "notes_on_the_results": {"doubts": ["A ring has leant over, and binds the metal through its own carbons, so its values are unlike an upright layer's, which in BEEF-vdW is often the lower."]}}], "between_the_densities": {"molecules_per_nm²_with_the_lowest_energy_per_molecule": {"rev-vdW-DF2": 4.28, "r²SCAN+rVV10": 4.28, "optB88-vdW": 4.28, "BEEF-vdW": 3.75}, "one_density_is_within_0.05_eV_of_the_lowest_in_every_method": false, "energy_of_each_added_molecule_eV": {"from 3.00 to 3.75 per nm²": {"rev-vdW-DF2": -1.4, "r²SCAN+rVV10": -1.0, "optB88-vdW": -2.0, "BEEF-vdW": -3.1}, "from 3.75 to 4.28 per nm²": {"rev-vdW-DF2": -1.0, "r²SCAN+rVV10": -1.7, "optB88-vdW": -1.5, "BEEF-vdW": 0.1}}, "note": "An added molecule's energy is a small difference between two layers, which magnifies their errors several times."}, "structure_of_one_layer": {"molecules_per_nm²": 3.75, "cell_Å": [[0.0, 9.615, 0.0], [-5.551, 0.0, 0.0], [0.0, 0.0, 36.0]], "atoms_Å": ["Pt -1.39 8.81 1.00 held", "Pt 0.00 8.01 3.27 held", "Pt -4.16 7.19 5.54", "Pt -2.79 6.35 7.81", "Pt -2.78 1.60 1.00 held", "Pt -1.39 0.80 3.27 held", "Pt -0.00 -0.06 5.58", "Pt -4.18 8.76 7.89", "Pt -4.16 8.81 1.00 held", "Pt -2.78 8.01 3.27 held", "Pt -1.40 7.19 5.54", "Pt -0.01 6.36 7.80", "Pt 0.00 1.60 1.00 held", "Pt -4.16 0.80 3.27 held", "Pt -2.78 -0.03 5.53", "Pt -1.40 8.76 7.89", "Pt -1.39 4.01 1.00 held", "Pt 0.00 3.21 3.27 held", "Pt -4.17 2.38 5.54", "Pt -2.79 1.55 7.80", "Pt -2.78 6.41 1.00 held", "Pt -1.39 5.61 3.27 held", "Pt -0.00 4.78 5.53", "Pt -4.18 3.95 7.90", "Pt -4.16 4.01 1.00 held", "Pt -2.78 3.21 3.27 held", "Pt -1.39 2.38 5.54", "Pt -0.01 1.54 7.81", "Pt 0.00 6.41 1.00 held", "Pt -4.16 5.61 3.27 held", "Pt -2.78 4.75 5.58", "Pt -1.40 3.95 7.90", "O -1.64 8.77 10.00", "C -2.79 8.70 10.55", "O -3.94 8.68 10.00", "C -2.79 8.60 12.04", "C -3.76 9.24 12.82", "F -4.69 10.04 12.24", "C -3.78 9.13 14.20", "F -4.72 9.78 14.92", "C -2.82 8.35 14.85", "F -2.84 8.23 16.19", "C -1.85 7.69 14.10", "F -0.93 6.92 14.72", "C -1.83 7.83 12.72", "F -0.88 7.14 12.04", "O -4.42 3.87 10.00", "C -5.57 3.89 10.55", "O -6.71 3.96 10.00", "C -5.57 3.79 12.04", "C -4.59 4.43 12.81", "F -3.66 5.22 12.24", "C -4.56 4.31 14.20", "F -3.62 4.96 14.92", "C -5.52 3.53 14.85", "F -5.50 3.41 16.19", "C -6.50 2.89 14.10", "F -7.43 2.12 14.73", "C -6.52 3.02 12.72", "F -7.48 2.34 12.05"]}, "run_times": ["rev-vdW-DF2 relaxation of a molecule in VASP, with the learned potential PET-MAD-S choosing the steps, 2 runs (15 atoms): 304 to 451 s each on 32 vCPUs (AMD EPYC).", "single points of a molecule in VASP, in rev-vdW-DF2, optB88-vdW, BEEF-vdW (15 atoms): 378 s on 32 vCPUs (AMD EPYC).", "single points of a molecule in VASP, in r²SCAN+rVV10 (15 atoms): 400 s on 32 vCPUs (AMD EPYC).", "rev-vdW-DF2 relaxation of a molecule in VASP, with the learned potential PET-MAD-S choosing the steps (2 atoms): 160 s on 8 vCPUs (AMD EPYC).", "single points of a molecule in VASP, in rev-vdW-DF2, optB88-vdW, BEEF-vdW (2 atoms): 206 s on 8 vCPUs (AMD EPYC).", "single points of a molecule in VASP, in r²SCAN+rVV10 (2 atoms): 183 s on 8 vCPUs (AMD EPYC).", "search over packings with the learned potential PET-MAD-S and D3, 5 runs (56 to 68 atoms): 191 to 779 s each on 32 vCPUs (AMD EPYC, Intel Xeon).", "rev-vdW-DF2 relaxation in VASP, with the learned potential PET-MAD-S choosing the steps, 7 runs (56 to 68 atoms): 1,474 to 3,484 s each on 32 vCPUs (AMD EPYC, Intel Xeon).", "rev-vdW-DF2 relaxation in VASP, with the learned potential PET-MAD-S choosing the steps, 13 runs (20 to 40 atoms): 602 to 3,838 s each on 16 vCPUs (AMD EPYC, Intel Xeon).", "single points in VASP, in rev-vdW-DF2, optB88-vdW, BEEF-vdW, 6 runs (56 to 68 atoms): 2,209 to 3,742 s each on 32 vCPUs (AMD EPYC, Intel Xeon).", "single points in VASP, in rev-vdW-DF2, optB88-vdW, BEEF-vdW, 8 runs (20 to 40 atoms): 2,305 to 5,466 s each on 16 vCPUs (AMD EPYC, Intel Xeon).", "single points in VASP, in r²SCAN+rVV10, 6 runs (28 to 68 atoms): 3,270 to 14,327 s each on 32 vCPUs (AMD EPYC, Intel Xeon).", "single points in VASP, in rev-vdW-DF2, with spin, 3 runs (56 to 68 atoms): 992 to 1,274 s each on 32 vCPUs (AMD EPYC, Intel Xeon).", "search over packings with the learned potential PET-MAD-S and D3, 2 runs (34 atoms): 112 to 269 s each on 16 vCPUs (AMD EPYC, Intel Xeon)."]}